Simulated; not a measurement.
{"material": "P6₃/mmc Cd(10-10) on Pm-3m CsPbBr₃(110)", "family": "metals on semiconductors and insulators", "design": {"substrate": "CsPbBr3 Pm-3m", "film": "Cd", "fit": 1}, "method": "One abrupt interface between two stoichiometric slabs in vacuum, at 0 K, with the film strained to the substrate. Indices are on the axes of each space group's standard setting. Each crystal was relaxed beforehand in r²SCAN+rVV10 in VASP. The learned potential PET-MAD ranked its faces and endings, and with D3 chose the arrangement, and but for magnetic metals and some other magnets set the film's thinning and inner displacements and each slab's far face, which DFT holds as they are. r²SCAN+rVV10 in our DFT code (PAW, 480 eV, dipole correction) relaxed up to 6 Å on each side of the interface, and the same atoms of each slab alone, for up to three pairs of endings. The values are those of the pair with the highest work of separation less the cost of its two cuts, which is the potential's less what the bare slabs gain in DFT. Band edges are those of the unstrained bulk crystals in HSE06, plus any spin–orbit shift, lined up by the atoms' potentials in each slab's middle, and followed to the interface along any field there. The spin–orbit shifts of CsPbBr₃ are HSE06's own, on that build. They're how far the whole zone's edges move, against the mean potential, when the coupling is turned on.", "check_against_measurements": {"summary": "The barriers were compared with published measurements on 249 pairs, whatever face was measured and with a pair's two barriers related by its measured gap, and were 0.45 eV off for electrons and 0.53 for holes (root mean square), with the largest misses on wide gaps. Their differences between two substrates under one metal beat predicting none, though for electrons only narrowly without the gaps of over 5 eV, but those between two metals on one substrate didn't: they were 0.44 eV off against 0.38, though 70% of those measured at 0.2 eV or more had the right sign. The works were compared with those of 62 pairs, mostly from liquid drops on ceramics or glass and then raised by 28% (the median by which the solid metals' calculated surface energies exceed their liquids' measured surface tensions), and were 0.76 J/m² too high on average, most of all on nitrides, SiC and diamond, and their differences were worse than predicting none (1.04 against 0.54 J/m²). The dipole is unchecked. Where two metals' barriers were calculated to differ by 0.65 eV or more, the measured difference was typically a third of that, so a ranking of metals is the calculation's, and may not hold in real contacts. The 25 electron barriers that were calculated at 0.6 eV or less, with 1.5 eV or more for holes, were 0.5 eV too low on average. About a fifth of the library was added after this comparison: most of its magnets, ordered alloys and semimetals, every crystal of over 24 atoms, and those with Pr, Nd or a noble gas. Eleven electron barriers with those metals, seven of them Cr's, were then 0.77 eV off, or 0.43 without Cr on BN, which was 2.2 eV too low. Three more were stopped unfinished.", "properties": {"electron barrier": {"bar": "missed, with an error in a change of substrate of 0.63 eV, against a bar of 0.40 and 1.31 for predicting no change", "least_change_taken_as_resolved": "0.65 eV"}, "hole barrier": {"bar": "missed, with an error in a change of substrate of 0.80 eV, against a bar of 0.40 and 1.71 for predicting no change", "least_change_taken_as_resolved": "0.8 eV"}}, "failed": {"a barrier's change between two metals on one substrate": "an error of 0.44 eV, against a bar of 0.40 and 0.38 for predicting no change", "work of separation": "an error in a change of 1.04 J/m², against a bar of 0.45 and 0.54 for predicting no change"}}, "known_limit": "Against measurements of liquid metals on crystals with a gap, this method's works of separation did worse than predicting no change. They are those of ideal, clean faces, and can be many times the measured ones, above all on diamond, SiC and nitrides.", "warnings": ["Nothing tests how far the two crystals would react in time, or whether this interface could be grown. Other faces, endings or oxygen contents can give very different values."], "caution": "Some of these results are doubtful; see the notes after them.", "substrate": {"formula": "CsPbBr3", "space_group": "Pm-3m", "lattice_lengths_A": [5.88, 5.88, 5.88], "face": "(110)", "cells_in_the_ending": 1, "outer_planes_before_relaxing": "Br, CsPbBr at 2.1 Å (the cut goes through a plane of Br₂, and leaves it partly filled, with Br)", "on_the_relaxed_bare_face": "each element's outermost atom lies at a depth of 0.0 Å for Br, 1.2 Å for Pb and 1.8 Å for Cs", "hse06_gap_eV": 0.8, "r2scan_rvv10_gap_without_spin_orbit_coupling_eV": 1.89, "spin_orbit_coupling_included": true, "bare_ionisation_energy_eV": 5.36, "bare_electron_affinity_eV": 4.56}, "film": {"formula": "Cd", "space_group": "P6_3/mmc", "lattice_lengths_A": [2.981, 2.981, 5.549], "face": "(10-10)", "cells_in_the_ending": 1, "outer_planes_before_relaxing": "Cd, Cd at 0.9 Å, Cd at 2.6 Å", "note": "The lattice lengths are the unstrained crystal's, and the bare levels the strained film's.", "bare_work_function_eV": 3.94}, "fit": "6 cells of Cd(10-10) on 2 of CsPbBr₃(110), with [1-210] along [001], in 97.8 Å² and 110 atoms; the film is strained by −0.1% and −1.4% in the plane and +1.2% along its normal", "values": {"electron_barrier_eV": null, "hole_barrier_eV": null, "work_of_separation_J_per_m2": 0.31, "shortest_distance_across_A": 3.1, "interface_dipole_eV": null}, "standard_errors": {"electron_barrier_eV": null, "hole_barrier_eV": null, "interface_dipole_eV": null}, "definitions": {"electron_barrier_eV": "The substrate's conduction edge less the Fermi level.", "hole_barrier_eV": "The Fermi level less the substrate's valence edge.", "work_of_separation_J_per_m2": "The energy to part the interface into two relaxed slabs, with the film still strained.", "shortest_distance_across_A": "The shortest distance between an atom of the substrate and one of the film.", "interface_dipole_eV": "How far joining raises the film's levels against the substrate's, from where a common vacuum level puts them.", "standard_errors": "Rough allowances for tied endings, a field in a slab, charge in r²SCAN's bands or a semimetal's gap on the k-mesh. They aren't statistical, and leave out the method's own error."}, "search": ["the learned potential PET-MAD, with D3's dispersion, relaxed 32 placings, and has a work of separation of 0.33 J/m² for this one", "CsPbBr₃ ends, before relaxing and in one cell of its face, in Br, CsPbBr at 2.1 Å (the cut goes through a plane of Br₂, and leaves it partly filled, with Br)", "Cd ends, before relaxing and in one cell of its face, in Cd, Cd at 0.9 Å, Cd at 2.6 Å"], "other_endings": [], "bonding": "shortest distance across 3.10 Å (Cd–Br, the film's atom first); contacts within 1.17 times their covalent radii and 0.7 Å of both atoms' shortest: Cd–Pb 1.0 per nm² at 3.18 Å, Cd–Cs 1.0 per nm² at 4.40 Å", "structure": {"cell_A": [[5.88, 0.0, 0.0], [0.0, 16.632, 0.0], [0.0, 0.0, 46.08]], "symbols": "Br Cs Pb Br Br Br Cs Pb Br Br Br Cs Pb Br Br Br Cs Pb Br Br Br Cs Pb Br Br Br Cs Pb Br Br Br Cs Pb Br Br Br Cs Pb Br Br Br Cs Pb Br Br Br Cs Pb Br Br Cd Cd Cd Cd Cd Cd Cd Cd Cd Cd Cd Cd Cd Cd Cd Cd Cd Cd Cd Cd Cd Cd Cd Cd Cd Cd Cd Cd Cd Cd Cd Cd Cd Cd Cd Cd Cd Cd Cd Cd Cd Cd Cd Cd Cd Cd Cd Cd Cd Cd Cd Cd Cd Cd Cd Cd Cd Cd Cd Cd", "substrate_atoms": 50, "positions_from_the_learned_potential_A": [[2.94, 7.05, 6.84], [5.88, 16.62, 8.62], [2.93, 4.54, 8.05], [5.88, 4.3, 8.45], [2.93, 1.88, 10.05], [2.94, 5.79, 10.6], [0.0, 4.16, 12.32], [2.94, 0.0, 12.32], [0.0, 0.0, 12.32], [2.94, 6.24, 14.4], [2.94, 2.08, 14.4], [0.0, 0.0, 16.48], [2.94, 4.16, 16.48], [0.0, 4.16, 16.48], [2.94, 2.08, 18.56], [2.94, 6.24, 18.56], [0.0, 4.16, 20.64], [2.94, 0.0, 20.64], [0.0, 0.0, 20.64], [2.95, 5.73, 22.21], [2.94, 1.76, 23.11], [0.0, 16.31, 24.22], [2.94, 4.28, 24.83], [0.01, 4.2, 24.44], [2.89, 7.07, 25.71], [2.94, 15.37, 6.84], [5.88, 8.3, 8.62], [2.93, 12.86, 8.05], [5.88, 12.61, 8.45], [2.93, 10.2, 10.05], [2.94, 14.1, 10.6], [0.0, 12.47, 12.32], [2.94, 8.32, 12.32], [0.0, 8.32, 12.32], [2.94, 14.55, 14.4], [2.94, 10.4, 14.4], [0.0, 8.32, 16.48], [2.94, 12.47, 16.48], [0.0, 12.47, 16.48], [2.94, 10.4, 18.56], [2.94, 14.55, 18.56], [0.0, 12.47, 20.64], [2.94, 8.32, 20.64], [0.0, 8.32, 20.64], [2.92, 14.26, 22.49], [2.91, 10.3, 22.97], [5.84, 8.46, 24.29], [2.92, 12.5, 25.1], [5.86, 12.57, 24.52], [2.94, 15.35, 26.27], [2.98, 7.44, 39.24], [1.5, 10.22, 38.79], [1.5, 7.45, 36.59], [0.03, 10.23, 35.94], [2.97, 7.45, 34.04], [1.5, 10.23, 33.17], [1.49, 7.4, 31.35], [0.02, 10.53, 30.62], [2.98, 8.17, 28.72], [1.53, 10.62, 27.74], [2.98, 1.9, 39.24], [1.5, 4.68, 38.79], [1.5, 1.91, 36.59], [0.03, 4.69, 35.94], [2.97, 1.91, 34.04], [1.5, 4.68, 33.17], [1.5, 1.59, 31.33], [0.04, 4.06, 30.65], [2.98, 3.12, 27.77], [1.49, 5.61, 28.46], [2.98, 12.99, 39.24], [1.5, 15.77, 38.79], [1.5, 13.0, 36.59], [0.03, 15.77, 35.94], [2.97, 13.0, 34.04], [1.5, 15.77, 33.17], [1.48, 13.16, 31.36], [0.04, 15.58, 30.16], [2.99, 13.18, 28.61], [1.5, 0.66, 28.26], [0.04, 7.44, 39.24], [4.44, 10.22, 38.79], [4.44, 7.45, 36.59], [2.97, 10.23, 35.94], [0.03, 7.45, 34.04], [4.44, 10.23, 33.17], [4.44, 7.39, 31.35], [2.96, 10.53, 30.62], [0.04, 8.17, 28.73], [4.44, 10.63, 27.78], [0.04, 1.9, 39.24], [4.44, 4.68, 38.79], [4.44, 1.91, 36.59], [2.97, 4.69, 35.94], [0.03, 1.91, 34.04], [4.44, 4.68, 33.17], [4.45, 1.59, 31.35], [2.97, 4.15, 30.67], [0.04, 3.18, 27.4], [4.48, 5.61, 28.49], [0.04, 12.99, 39.24], [4.44, 15.77, 38.79], [4.44, 13.0, 36.59], [2.97, 15.77, 35.94], [0.03, 13.0, 34.04], [4.44, 15.77, 33.17], [4.44, 13.17, 31.36], [2.98, 15.7, 30.4], [0.05, 13.09, 28.49], [4.47, 0.69, 28.29]], "relaxed_positions_A": [[2.94, 7.05, 6.84], [5.88, 16.62, 8.62], [2.93, 4.54, 8.05], [5.88, 4.3, 8.45], [2.93, 1.88, 10.05], [2.94, 5.79, 10.6], [0.0, 4.16, 12.32], [2.94, 0.0, 12.32], [0.0, 0.0, 12.32], [2.94, 6.24, 14.4], [2.94, 2.08, 14.4], [0.0, 0.0, 16.48], [2.94, 4.16, 16.48], [0.0, 4.16, 16.48], [2.94, 2.08, 18.56], [2.94, 6.24, 18.56], [0.0, 4.16, 20.64], [2.94, 0.0, 20.64], [0.0, 0.0, 20.64], [2.95, 5.71, 22.2], [2.94, 1.74, 23.1], [-0.0, 16.31, 24.23], [2.94, 4.31, 24.81], [0.0, 4.18, 24.44], [2.91, 7.1, 25.63], [2.94, 15.37, 6.84], [5.88, 8.3, 8.62], [2.93, 12.86, 8.05], [5.88, 12.61, 8.45], [2.93, 10.2, 10.05], [2.94, 14.1, 10.6], [0.0, 12.47, 12.32], [2.94, 8.32, 12.32], [0.0, 8.32, 12.32], [2.94, 14.55, 14.4], [2.94, 10.4, 14.4], [0.0, 8.32, 16.48], [2.94, 12.47, 16.48], [0.0, 12.47, 16.48], [2.94, 10.4, 18.56], [2.94, 14.55, 18.56], [0.0, 12.47, 20.64], [2.94, 8.32, 20.64], [0.0, 8.32, 20.64], [2.93, 14.25, 22.5], [2.92, 10.32, 22.93], [5.85, 8.48, 24.26], [2.92, 12.48, 25.07], [5.86, 12.54, 24.5], [2.94, 15.3, 26.28], [2.99, 7.45, 39.26], [1.51, 10.23, 38.81], [1.51, 7.46, 36.61], [0.04, 10.24, 35.96], [2.98, 7.47, 34.06], [1.51, 10.24, 33.19], [1.5, 7.42, 31.32], [0.04, 10.52, 30.65], [2.98, 8.16, 28.61], [1.52, 10.65, 27.85], [2.99, 1.91, 39.26], [1.51, 4.69, 38.81], [1.51, 1.92, 36.61], [0.04, 4.7, 35.96], [2.98, 1.92, 34.06], [1.51, 4.69, 33.19], [1.49, 1.62, 31.33], [0.04, 4.14, 30.65], [2.98, 3.11, 27.75], [1.49, 5.6, 28.44], [2.99, 13.0, 39.26], [1.51, 15.78, 38.81], [1.51, 13.01, 36.61], [0.04, 15.79, 35.96], [2.98, 13.01, 34.06], [1.51, 15.78, 33.19], [1.51, 13.17, 31.34], [0.04, 15.61, 30.2], [2.98, 13.22, 28.58], [1.49, 0.67, 28.27], [0.05, 7.45, 39.26], [4.45, 10.23, 38.81], [4.45, 7.46, 36.61], [2.98, 10.24, 35.96], [0.04, 7.47, 34.06], [4.45, 10.24, 33.19], [4.45, 7.42, 31.33], [2.97, 10.5, 30.64], [0.04, 8.15, 28.65], [4.44, 10.65, 27.86], [0.05, 1.91, 39.26], [4.45, 4.69, 38.81], [4.45, 1.92, 36.61], [2.98, 4.7, 35.96], [0.04, 1.92, 34.06], [4.45, 4.69, 33.19], [4.46, 1.62, 31.34], [2.97, 4.19, 30.68], [0.04, 3.17, 27.39], [4.46, 5.6, 28.46], [0.05, 13.0, 39.26], [4.45, 15.78, 38.81], [4.45, 13.01, 36.61], [2.98, 15.79, 35.96], [0.04, 13.01, 34.06], [4.45, 15.78, 33.19], [4.45, 13.17, 31.34], [2.98, 15.72, 30.42], [0.03, 13.12, 28.51], [4.47, 0.69, 28.29]], "largest_force_eV_per_A": 0.038}, "notes_on_the_results": {"warnings": ["CsPbBr₃'s bare levels, and so the dipole, are those of its partly filled plane, and may be far from a real surface's. So may the line-up, where the crystals hardly bond.", "The joined cell has rearranged, moving an atom of Br in CsPbBr₃ by 1.5 Å and an atom of Cd in Cd by 1.9 Å, and another search could end elsewhere.", "In the joined cell, through much of the slab of CsPbBr₃, some distances between neighbours have changed by about 0.4 Å beyond any strain, so it may no longer have the structure that is named.", "The comparison with measurements had no search of the whole zone, and took every spin–orbit shift from r²SCAN, so it doesn't test how the edges of CsPbBr₃ are found here."], "why_null": "Values of electron_barrier_eV, hole_barrier_eV and interface_dipole_eV that aren't known to be sound are left out."}, "run_times": ["structure search with the learned potential PET-MAD and D3 (110 atoms): 162 s on 16 vCPUs (AMD EPYC).", "r²SCAN+rVV10 potentials and edges of a bulk crystal in our DFT code (5 atoms): 4 s on 16 vCPUs (AMD EPYC).", "HSE06 band edges of a bulk crystal in our DFT code (5 atoms): 9 s on 16 vCPUs (AMD EPYC).", "r²SCAN+rVV10 relaxation of a slab in our DFT code, 3 runs (50 to 110 atoms): 104 to 428 s each on 16 vCPUs (Intel Xeon).", "r²SCAN+rVV10 single point of a slab in our DFT code, 3 runs (50 to 110 atoms): 46 to 519 s each on 16 vCPUs (Intel Xeon).", "HSE06 band edges of CsPbBr₃, at listed points and over the zone, in our DFT code (5 atoms): 12 s on 16 vCPUs (Intel Xeon).", "HSE06 band edges of CsPbBr₃ over the zone, without and with spin–orbit coupling, each started from r²SCAN, in our DFT code (5 atoms): 129 s on 16 vCPUs (Intel Xeon)."]}